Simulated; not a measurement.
{"formula": "Sr2ZnO3", "space_group": "Pnma", "property": "lattice thermal conductivity", "of": {"temperature_K": 300}, "method": {"name": "the phonons' Boltzmann equation with three-phonon, four-phonon and isotope scattering, and wave-like tunnelling between branches, on forces from r²SCAN", "program": "The DFT code, phono3py 4.13 and FourPhonon 1.3, with our own scripts for the force constants", "known_error": "In our test of r²SCAN near 300 K on 44 crystals that are bonded in three dimensions, it lay typically 13% above single crystals' measured values and 50% above polycrystals', and one in ten was off by a factor of 2."}, "notes": ["The crystal is taken as perfectly ordered, and any mixing of its elements on one kind of site, as in a solid solution, would usually lower the conductivity, and greatly if their masses differ widely.", "The conductivity is a mean over directions, for the perfect lattice as it is at 0 K, whether or not that survives to this temperature.", "The force constants were fitted to the forces in 58 randomly displaced supercells, with Born charges found by perturbation theory with r²SCAN.", "The strongest bonds set the cubic forces' share, which says little of a loosely held atom.", "The carriers' medians are weighted by the heat that each mode carries, and that of the free path needn't be the product of the other two. These medians follow whichever modes still carry the heat, so more scattering can raise them.", "Branches are counted from the lowest at each wavevector.", "The phonons' mesh has 273 wavevectors, and a listed mode's share of the heat is that of all its equivalent wavevectors together. The modes nearest Γ also stand for the longer waves that the mesh misses, so their shares, and those of the lowest frequencies, depend on the mesh.", "Tunnelling between branches is in the conductivity, and is left out of the shares of the heat and of the medians. Tunnelling isn't calculated again for any figure in grains, with one isotope or without four-phonon scattering.", "The grains' walls are taken to scatter every phonon.", "Wavevectors q are in the reciprocal axes of the conventional cell.", "The remaining notes are on the crystal's structure and ground state.", "The gap in r²SCAN is typically 20 to 30% too narrow, by our tests."], "values": {"conductivity_W_per_m_K": 4.1, "conductivity_by_axis_W_per_m_K": {"a": 3.9, "b": 5.4, "c": 3.1}, "isotopically_pure_conductivity_W_per_m_K": 4.1, "conductivity_in_100_nm_grains_W_per_m_K": 3.0, "lattice_thermal_diffusivity_mm2_per_s": 1.7, "isochoric_heat_capacity_MJ_per_m3_K": 2.45, "heat_carriers": {"median_free_path_nm": 28, "median_speed_km_per_s": 2.7, "median_lifetime_ps": 9.0, "percent_of_heat_capacity_that_carries_half_the_heat": 0.79}, "frequency_below_which_heat_is_carried_cm-1": {"50%": 58, "90%": 168}, "percent_of_heat_by_frequency_cm-1": {"0 to 25": 9, "25 to 50": 30, "50 to 75": 24, "75 to 100": 9, "100 to 125": 8, "125 to 150": 6, "150 to 175": 5, "175 to 200": 3, "200 to 225": 1, "over 225": 4}, "percent_of_heat_by_branch": {"1": 20, "2": 20, "3": 14, "4": 5, "5": 10, "6": 1, "7 to 72": 30}, "modes_that_carry_the_most_heat": [{"branch": 2, "at": "q = (0, 0, 1/3)", "equivalent_wavevectors": 2, "frequency_cm-1": 26, "speed_km_per_s": 3.1, "lifetime_ps": 65, "percent_of_heat": 3.2}, {"branch": 1, "at": "q = (1/7, 0, 0)", "equivalent_wavevectors": 2, "frequency_cm-1": 21, "speed_km_per_s": 3.1, "lifetime_ps": 78, "percent_of_heat": 2.9}, {"branch": 3, "at": "q = (0, 1/13, 0)", "equivalent_wavevectors": 2, "frequency_cm-1": 41, "speed_km_per_s": 5.3, "lifetime_ps": 23, "percent_of_heat": 2.9}, {"branch": 5, "at": "q = (1/7, 1/13, 1/3)", "equivalent_wavevectors": 8, "frequency_cm-1": 68, "speed_km_per_s": 4.8, "lifetime_ps": 8.9, "percent_of_heat": 2.8}, {"branch": 5, "at": "q = (1/7, 0, 1/3)", "equivalent_wavevectors": 4, "frequency_cm-1": 56, "speed_km_per_s": 4.8, "lifetime_ps": 15, "percent_of_heat": 2.8}, {"branch": 2, "at": "q = (1/7, 1/13, 1/3)", "equivalent_wavevectors": 8, "frequency_cm-1": 40, "speed_km_per_s": 3.0, "lifetime_ps": 20, "percent_of_heat": 2.4}, {"branch": 5, "at": "q = (0, 1/13, 1/3)", "equivalent_wavevectors": 4, "frequency_cm-1": 58, "speed_km_per_s": 4.6, "lifetime_ps": 14, "percent_of_heat": 2.4}, {"branch": 3, "at": "q = (1/7, 1/13, 0)", "equivalent_wavevectors": 4, "frequency_cm-1": 56, "speed_km_per_s": 5.4, "lifetime_ps": 11, "percent_of_heat": 2.2}], "heat_capacity_weighted_anharmonic_linewidth_percent_of_frequency": 2.4, "cubic_forces_at_classical_thermal_displacements_percent_of_harmonic": 20, "four_phonon_percent_of_heat_carrying_phonons_scattering": 5, "tunnelling_percent_of_conductivity": 9}, "structure": {"cell": {"a": 7.222, "b": 3.485, "c": 13.917}, "sites": [["Sr", "4c", 0.0912, 0.25, 0.2175], ["Sr", "4c", 0.2196, 0.25, 0.9514], ["Zn", "4c", 0.1121, 0.25, 0.6248], ["O", "4c", 0.0197, 0.25, 0.4], ["O", "4c", 0.1655, 0.25, 0.7667], ["O", "4c", 0.363, 0.25, 0.5711]], "relaxed_in": "r²SCAN", "starting_structure": "a guess, made by putting other elements into another crystal's structure, and relaxing or resizing it with learned potentials"}, "ground_state": {"method": "r²SCAN", "program": "dft", "energy_above_hull_meV_per_atom": 6, "magnetic_order": "none"}, "notes_on_the_results": {"notes": ["The conductivity would be 5% higher without four-phonon scattering, and 2% lower in the relaxation-time approximation.", "Our own correction for the longest sound waves, which phono3py's mesh samples poorly, gives 14% of the conductivity.", "A separate calculation of its harmonic spectrum, by frozen waves, found no imaginary mode at its own wavevectors."]}, "run_times": {"this_property": ["Drawing of randomly displaced supercells: 2 s on 4 vCPUs (AMD EPYC).", "r²SCAN single point, 62 runs: from 7 s (72 atoms, 4 k-points) to 31 s (120 atoms, 6 k-points) on 16 vCPUs, summing to 14 min.", "r²SCAN DFPT permittivity and Born charges with their ground state (24 atoms, 30 k-points, 30-point k-mesh for the density and further k-points of its own for the field's response): 26 s on 16 vCPUs (AMD EPYC).", "phono3py and FourPhonon, phonon Boltzmann transport with three-phonon scattering and randomly sampled four-phonon processes, after a fit of force constants to given forces (24 atoms, 273 three-phonon q-points): 4.3 min on 16 vCPUs (AMD EPYC).", "Together these used 4.9 vCPU-hours."]}}